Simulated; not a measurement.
{"series": "Ordered monolayers: R = 1H,1H,2H,2H-perfluorohexyl; R–PO(OH)₂ → RPO₃H* + ½ H₂", "what_changes": "the face", "about": "These values are gathered from the members' own records, and the series may have further members that aren't given here. A pair of members is compared in the methods that have both. The methods disagree on it if two put it in opposite orders, each by more than any stated margin, and it's otherwise too close to tell if one is within that margin. Signs are counted likewise. A percentage is null where the mean size is within the margin. Agreement between methods doesn't show that they're right.", "quantities": [{"quantity": "the energy of the equation, per molecule, in eV", "methods_and_checks": ["Plane-wave PAW DFT in VASP 6.6.1, at 0 K with no vibrations. rev-vdW-DF2 relaxed the structures, and r²SCAN+rVV10, optB88-vdW and BEEF-vdW are single points on those. Each member's value is that of its density nearest to close packing, of up to three, leaving out any so crowded that a sparser layer is over 0.1 eV lower per molecule and lower even per area, and if possible any with an unbound molecule. Its note gives that density, which also moves its values. These calculations missed our marks against measured monolayers, as their changes of work function are off by 69 to 87%, mostly too negative, and their energies are unchecked. A second, harder search of 55 random layers found a packing over 0.1 eV lower for 3 of them, by up to 0.3 eV (16%). It moved their changes of work function, which depend strongly on the packing, by about 0.14 eV (12%) on average, and by up to 1.6 eV."], "members": [{"member": "bare Ag(111)", "note": "At 3.47 molecules per nm².", "rev-vdW-DF2": -1.45, "r²SCAN+rVV10": -1.85, "optB88-vdW": -1.86, "BEEF-vdW": -1.19}, {"member": "bare Al(111)", "note": "At 3.63 molecules per nm². This slab is thin: in single points with six more planes, three layers bound 0.05 to 0.14 eV (3 to 4%) more weakly, and their changes of work function were up to 0.1 eV (8%) more negative.", "rev-vdW-DF2": -2.93, "r²SCAN+rVV10": -3.05, "optB88-vdW": -3.39, "BEEF-vdW": -2.76}, {"member": "bare Au(111)", "note": "At 3.43 molecules per nm².", "rev-vdW-DF2": -0.79, "r²SCAN+rVV10": -1.05, "optB88-vdW": -1.16, "BEEF-vdW": -0.46}, {"member": "bare Co(0001)", "note": "At 3.17 molecules per nm².", "rev-vdW-DF2": -2.0, "r²SCAN+rVV10": -2.21, "optB88-vdW": -2.41, "BEEF-vdW": -1.67}, {"member": "bare Cu(100)", "note": "At 3.16 molecules per nm².", "rev-vdW-DF2": -1.86, "r²SCAN+rVV10": -2.32, "optB88-vdW": -2.24, "BEEF-vdW": -1.56}, {"member": "bare Cu(111)", "note": "At 3.04 molecules per nm².", "rev-vdW-DF2": -1.63, "r²SCAN+rVV10": -2.01, "optB88-vdW": -2.02, "BEEF-vdW": -1.36}, {"member": "bare Ir(111)", "note": "At 3.14 molecules per nm². ", "rev-vdW-DF2": -1.68, "r²SCAN+rVV10": -2.07, "optB88-vdW": -2.04, "BEEF-vdW": -1.22}, {"member": "bare Mo(110)", "note": "At 3.58 molecules per nm².", "rev-vdW-DF2": -3.09, "r²SCAN+rVV10": -3.36, "optB88-vdW": -3.47, "BEEF-vdW": -2.78}, {"member": "bare NiAl(110)", "note": "At 3.46 molecules per nm².", "rev-vdW-DF2": -2.74, "r²SCAN+rVV10": -2.91, "optB88-vdW": -3.21, "BEEF-vdW": -2.56}, {"member": "bare Pt(111)", "note": "At 3.00 molecules per nm².", "rev-vdW-DF2": -1.21, "r²SCAN+rVV10": -1.55, "optB88-vdW": -1.57, "BEEF-vdW": -0.8}, {"member": "bare Rh(111)", "note": "At 3.22 molecules per nm².", "rev-vdW-DF2": -1.79, "r²SCAN+rVV10": -2.22, "optB88-vdW": -2.16, "BEEF-vdW": -1.35}, {"member": "bare Ru(0001)", "note": "At 3.17 molecules per nm².", "rev-vdW-DF2": -2.42, "r²SCAN+rVV10": -2.85, "optB88-vdW": -2.76, "BEEF-vdW": -1.91}, {"member": "bare RuAl(110)", "note": "At 3.19 molecules per nm².", "rev-vdW-DF2": -2.33, "r²SCAN+rVV10": -2.53, "optB88-vdW": -2.72, "BEEF-vdW": -2.04}, {"member": "bare Ta(110)", "note": "At 3.26 molecules per nm².", "rev-vdW-DF2": -3.44, "r²SCAN+rVV10": -3.89, "optB88-vdW": -3.8, "BEEF-vdW": -3.09}, {"member": "bare TiN(100)", "note": "At 3.20 molecules per nm².", "rev-vdW-DF2": -3.42, "r²SCAN+rVV10": -3.82, "optB88-vdW": -3.87, "BEEF-vdW": -3.16}, {"member": "bare W(110)", "note": "At 3.54 molecules per nm².", "rev-vdW-DF2": -2.93, "r²SCAN+rVV10": -3.24, "optB88-vdW": -3.28, "BEEF-vdW": -2.59}], "agreement": {"margin": 0.1, "all methods": {"on_each_member's_sign": {"agree": 16, "disagree": 0}, "on_each_pair's_order": {"agree": 108, "disagree": 3, "too_close_to_tell": 9}}, "r²SCAN+rVV10 against rev-vdW-DF2": {"on_each_member's_sign": {"agree": 16, "disagree": 0}, "on_each_pair's_order": {"agree": 112, "disagree": 1, "too_close_to_tell": 7}, "mean_difference": -0.326, "mean_absolute_difference_as_percent_of_the_mean_size": 14.6, "mean_absolute_difference_in_changes_between_members_as_percent_of_their_mean_size": 13.3}, "optB88-vdW against rev-vdW-DF2": {"on_each_member's_sign": {"agree": 16, "disagree": 0}, "on_each_pair's_order": {"agree": 113, "disagree": 0, "too_close_to_tell": 7}, "mean_difference": -0.391, "mean_absolute_difference_as_percent_of_the_mean_size": 17.5, "mean_absolute_difference_in_changes_between_members_as_percent_of_their_mean_size": 4.7}, "BEEF-vdW against rev-vdW-DF2": {"on_each_member's_sign": {"agree": 16, "disagree": 0}, "on_each_pair's_order": {"agree": 111, "disagree": 0, "too_close_to_tell": 9}, "mean_difference": 0.326, "mean_absolute_difference_as_percent_of_the_mean_size": 14.6, "mean_absolute_difference_in_changes_between_members_as_percent_of_their_mean_size": 11.4}}}, {"quantity": "the change of work function, in eV", "methods_and_checks": ["Plane-wave PAW DFT in VASP 6.6.1, at 0 K with no vibrations. rev-vdW-DF2 relaxed the structures, and r²SCAN+rVV10, optB88-vdW and BEEF-vdW are single points on those. Each member's value is that of its density nearest to close packing, of up to three, leaving out any so crowded that a sparser layer is over 0.1 eV lower per molecule and lower even per area, and if possible any with an unbound molecule. Its note gives that density, which also moves its values. These calculations missed our marks against measured monolayers, as their changes of work function are off by 69 to 87%, mostly too negative, and their energies are unchecked. A second, harder search of 55 random layers found a packing over 0.1 eV lower for 3 of them, by up to 0.3 eV (16%). It moved their changes of work function, which depend strongly on the packing, by about 0.14 eV (12%) on average, and by up to 1.6 eV."], "members": [{"member": "bare Ag(111)", "note": "At 3.47 molecules per nm².", "rev-vdW-DF2": 1.17, "r²SCAN+rVV10": 1.24, "optB88-vdW": 1.22, "BEEF-vdW": 1.41}, {"member": "bare Al(111)", "note": "At 3.63 molecules per nm². This slab is thin: in single points with six more planes, three layers bound 0.05 to 0.14 eV (3 to 4%) more weakly, and their changes of work function were up to 0.1 eV (8%) more negative.", "rev-vdW-DF2": -0.05, "r²SCAN+rVV10": -0.15, "optB88-vdW": -0.02, "BEEF-vdW": 0.03}, {"member": "bare Au(111)", "note": "At 3.43 molecules per nm².", "rev-vdW-DF2": 0.77, "r²SCAN+rVV10": 0.92, "optB88-vdW": 0.84, "BEEF-vdW": 1.03}, {"member": "bare Co(0001)", "note": "At 3.17 molecules per nm².", "rev-vdW-DF2": -0.23, "r²SCAN+rVV10": -0.28, "optB88-vdW": -0.16, "BEEF-vdW": -0.06}, {"member": "bare Cu(100)", "note": "At 3.16 molecules per nm².", "rev-vdW-DF2": -0.38, "r²SCAN+rVV10": -0.42, "optB88-vdW": -0.38, "BEEF-vdW": -0.22}, {"member": "bare Cu(111)", "note": "At 3.04 molecules per nm².", "rev-vdW-DF2": 0.38, "r²SCAN+rVV10": 0.34, "optB88-vdW": 0.42, "BEEF-vdW": 0.54}, {"member": "bare Ir(111)", "note": "At 3.14 molecules per nm². ", "rev-vdW-DF2": -0.35, "r²SCAN+rVV10": -0.31, "optB88-vdW": -0.29, "BEEF-vdW": -0.18}, {"member": "bare Mo(110)", "note": "At 3.58 molecules per nm².", "rev-vdW-DF2": -0.17, "r²SCAN+rVV10": -0.24, "optB88-vdW": -0.15, "BEEF-vdW": -0.02}, {"member": "bare NiAl(110)", "note": "At 3.46 molecules per nm².", "rev-vdW-DF2": -0.22, "r²SCAN+rVV10": -0.31, "optB88-vdW": -0.19, "BEEF-vdW": -0.15}, {"member": "bare Pt(111)", "note": "At 3.00 molecules per nm².", "rev-vdW-DF2": -0.15, "r²SCAN+rVV10": -0.11, "optB88-vdW": -0.11, "BEEF-vdW": 0.03}, {"member": "bare Rh(111)", "note": "At 3.22 molecules per nm².", "rev-vdW-DF2": 0.0, "r²SCAN+rVV10": 0.08, "optB88-vdW": 0.05, "BEEF-vdW": 0.21}, {"member": "bare Ru(0001)", "note": "At 3.17 molecules per nm².", "rev-vdW-DF2": -0.45, "r²SCAN+rVV10": -0.44, "optB88-vdW": -0.41, "BEEF-vdW": -0.26}, {"member": "bare RuAl(110)", "note": "At 3.19 molecules per nm².", "rev-vdW-DF2": -0.21, "r²SCAN+rVV10": -0.21, "optB88-vdW": -0.17, "BEEF-vdW": -0.08}, {"member": "bare Ta(110)", "note": "At 3.26 molecules per nm².", "rev-vdW-DF2": -2.22, "r²SCAN+rVV10": -2.43, "optB88-vdW": -2.2, "BEEF-vdW": -2.16}, {"member": "bare TiN(100)", "note": "At 3.20 molecules per nm².", "rev-vdW-DF2": 1.53, "r²SCAN+rVV10": 1.67, "optB88-vdW": 1.57, "BEEF-vdW": 1.67}, {"member": "bare W(110)", "note": "At 3.54 molecules per nm².", "rev-vdW-DF2": -1.02, "r²SCAN+rVV10": -1.16, "optB88-vdW": -0.97, "BEEF-vdW": -0.88}], "agreement": {"margin": 0.3, "all methods": {"on_each_member's_sign": {"agree": 6, "disagree": 0, "too_close_to_tell": 10}, "on_each_pair's_order": {"agree": 76, "disagree": 0, "too_close_to_tell": 44}}, "r²SCAN+rVV10 against rev-vdW-DF2": {"on_each_member's_sign": {"agree": 9, "disagree": 0, "too_close_to_tell": 7}, "on_each_pair's_order": {"agree": 77, "disagree": 0, "too_close_to_tell": 43}, "mean_difference": -0.0131, "mean_absolute_difference_as_percent_of_the_mean_size": 13.7, "mean_absolute_difference_in_changes_between_members_as_percent_of_their_mean_size": 12.8}, "optB88-vdW against rev-vdW-DF2": {"on_each_member's_sign": {"agree": 8, "disagree": 0, "too_close_to_tell": 8}, "on_each_pair's_order": {"agree": 80, "disagree": 0, "too_close_to_tell": 40}, "mean_difference": 0.0406, "mean_absolute_difference_as_percent_of_the_mean_size": 7.0, "mean_absolute_difference_in_changes_between_members_as_percent_of_their_mean_size": 2.3}, "BEEF-vdW against rev-vdW-DF2": {"on_each_member's_sign": {"agree": 6, "disagree": 0, "too_close_to_tell": 10}, "on_each_pair's_order": {"agree": 77, "disagree": 0, "too_close_to_tell": 43}, "mean_difference": 0.157, "mean_absolute_difference_as_percent_of_the_mean_size": 27.0, "mean_absolute_difference_in_changes_between_members_as_percent_of_their_mean_size": 7.1}}}]}